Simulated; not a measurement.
{"series": "Adsorption of XeF2 on bare oxides", "what_changes": "the oxide", "about": "These values are gathered from the members' own records, and the series may have further members that aren't given here. A pair of members is compared in the methods that have both. The methods disagree on it if two put it in opposite orders, each by more than any stated margin, and it's otherwise too close to tell if one is within that margin. Signs are counted likewise. A percentage is null where the mean size is within the margin. Agreement between methods doesn't show that they're right.", "quantities": [{"quantity": "adsorption energy, in eV", "methods_and_checks": ["Plane-wave PAW DFT, with one adsorbate in a periodic slab's cell. A learned potential proposed the poses, r²SCAN+rVV10 relaxed the best, and the other functionals took its lowest structure, which they relaxed again on metals and left as it was elsewhere, so another form may be lower in them. Each value is for the lowest structure found in which the adsorbate stays whole, counted from the clean slab and the free adsorbate, and is negative for binding. A member that reacted in every start, or in effect in its lowest structure, is missing. Reactions weren't searched for and no barrier was calculated, so a member with no remark on a lower product may be only metastable too. Members can also differ in their cell, as each one's coverage shows, and unlike surfaces in their slab's thickness and in how fully they're ended."], "members": [{"member": "bare MgO(100)", "note": "0.7 per nm²; F bonded to the surface's Mg at 2.13 Å; the search also met a lower product of a reaction, at -1.22 eV in r²SCAN+rVV10; its class is unchecked against measurements", "r²SCAN+rVV10": -0.57, "rev-vdW-DF2": -0.44, "RPBE-D3": -0.43, "HSE06-D3": -0.59, "ωB97M-V": -0.52}, {"member": "bare α-Al₂O₃(0001)", "note": "0.7 per nm²; F bonded to the surface's Al at 1.79 Å; the search also met a lower product of a reaction, at -4.07 eV in r²SCAN+rVV10; its class is unchecked against measurements", "r²SCAN+rVV10": -1.52, "rev-vdW-DF2": -1.35, "RPBE-D3": -1.27, "HSE06-D3": -1.52, "ωB97M-V": -1.5}, {"member": "bare α-quartz SiO₂(0001), closed by siloxane bridges", "note": "0.7 per nm²; no bond to the surface; its class is unchecked against measurements", "r²SCAN+rVV10": -0.34, "rev-vdW-DF2": -0.27, "RPBE-D3": -0.28, "HSE06-D3": -0.35, "ωB97M-V": -0.35}, {"member": "bare anatase TiO₂(101)", "note": "0.9 per nm²; F bonded to the surface's Ti at 2.17 Å; the search also met a lower product of a reaction, at -1.88 eV in r²SCAN+rVV10; its class is unchecked against measurements", "r²SCAN+rVV10": -0.85, "rev-vdW-DF2": -0.68, "RPBE-D3": -0.56, "HSE06-D3": -0.85, "ωB97M-V": -0.9}, {"member": "bare wurtzite ZnO(10-10)", "note": "0.7 per nm²; F bonded to the surface's Zn at 2.06 Å; the search also met a lower product of a reaction, at -2.74 eV in r²SCAN+rVV10; that product may have a partly filled band, so its energy may depend more than usual on the coverage; its class is unchecked against measurements", "r²SCAN+rVV10": -0.88, "rev-vdW-DF2": -0.7, "RPBE-D3": -0.64, "HSE06-D3": -0.8, "ωB97M-V": -0.86}, {"member": "bare β-Ga₂O₃(010)", "note": "0.7 per nm²; F bonded to the surface's Ga at 1.96 Å; counted from a metastable form of the clean slab; the search also met a lower product of a reaction, at -4.62 eV in r²SCAN+rVV10; that product may have a partly filled band, so its energy may depend more than usual on the coverage; its class is unchecked against measurements", "r²SCAN+rVV10": -1.18, "rev-vdW-DF2": -0.96, "RPBE-D3": -0.83, "HSE06-D3": -1.11, "ωB97M-V": -1.22}, {"member": "bare bixbyite Y₂O₃(111)", "note": "0.5 per nm²; F bonded to the surface's Y at 2.53 Å; the search also met a lower product of a reaction, at -4.45 eV in r²SCAN+rVV10; its class is unchecked against measurements", "r²SCAN+rVV10": -0.52, "rev-vdW-DF2": -0.4, "RPBE-D3": -0.31, "HSE06-D3": -0.48, "ωB97M-V": -0.48}, {"member": "bare monoclinic ZrO₂(-111)", "note": "0.8 per nm²; F bonded to the surface's Zr at 2.29 Å; the search also met a lower product of a reaction, at -2.93 eV in r²SCAN+rVV10; its class is unchecked against measurements", "r²SCAN+rVV10": -0.9, "rev-vdW-DF2": -0.74, "RPBE-D3": -0.59, "HSE06-D3": -0.88, "ωB97M-V": -0.96}, {"member": "bare bixbyite In₂O₃(111)", "note": "0.6 per nm²; F bonded to the surface's In at 2.37 Å; the search also met a lower product of a reaction, at -2.16 eV in r²SCAN+rVV10; its class is unchecked against measurements", "r²SCAN+rVV10": -0.89, "rev-vdW-DF2": -0.73, "RPBE-D3": -0.66, "HSE06-D3": -0.82, "ωB97M-V": -0.9}, {"member": "bare rutile SnO₂(110)", "note": "0.8 per nm²; F bonded to the surface's Sn at 2.14 Å; the search also met a lower product of a reaction, at -2.24 eV in r²SCAN+rVV10; its class is unchecked against measurements", "r²SCAN+rVV10": -1.27, "rev-vdW-DF2": -0.98, "RPBE-D3": -0.82, "HSE06-D3": -1.2, "ωB97M-V": -1.38}, {"member": "bare hexagonal La₂O₃(0001)", "note": "0.8 per nm²; F bonded to the surface's La at 2.63 Å; the search also met a lower product of a reaction, at -4.43 eV in r²SCAN+rVV10; its class is unchecked against measurements", "r²SCAN+rVV10": -0.57, "rev-vdW-DF2": -0.46, "RPBE-D3": -0.37, "HSE06-D3": -0.59, "ωB97M-V": -0.57}, {"member": "bare monoclinic HfO₂(-111)", "note": "0.8 per nm²; F bonded to the surface's Hf at 2.24 Å; the search also met a lower product of a reaction, at -2.88 eV in r²SCAN+rVV10; its class is unchecked against measurements", "r²SCAN+rVV10": -0.98, "rev-vdW-DF2": -0.79, "RPBE-D3": -0.65, "HSE06-D3": -0.94, "ωB97M-V": -1.04}], "agreement": {"margin": 0.05, "all methods": {"on_each_member's_sign": {"agree": 12, "disagree": 0}, "on_each_pair's_order": {"agree": 52, "disagree": 1, "too_close_to_tell": 13}}, "rev-vdW-DF2 against r²SCAN+rVV10": {"on_each_member's_sign": {"agree": 12, "disagree": 0}, "on_each_pair's_order": {"agree": 55, "disagree": 0, "too_close_to_tell": 11}, "mean_difference": 0.164, "mean_absolute_difference_as_percent_of_the_mean_size": 18.8, "mean_absolute_difference_in_changes_between_members_as_percent_of_their_mean_size": 16.0}, "RPBE-D3 against r²SCAN+rVV10": {"on_each_member's_sign": {"agree": 12, "disagree": 0}, "on_each_pair's_order": {"agree": 53, "disagree": 0, "too_close_to_tell": 13}, "mean_difference": 0.255, "mean_absolute_difference_as_percent_of_the_mean_size": 29.2, "mean_absolute_difference_in_changes_between_members_as_percent_of_their_mean_size": 29.7}, "HSE06-D3 against r²SCAN+rVV10": {"on_each_member's_sign": {"agree": 12, "disagree": 0}, "on_each_pair's_order": {"agree": 57, "disagree": 0, "too_close_to_tell": 9}, "mean_difference": 0.0283, "mean_absolute_difference_as_percent_of_the_mean_size": 4.2, "mean_absolute_difference_in_changes_between_members_as_percent_of_their_mean_size": 11.3}, "ωB97M-V against r²SCAN+rVV10": {"on_each_member's_sign": {"agree": 12, "disagree": 0}, "on_each_pair's_order": {"agree": 57, "disagree": 0, "too_close_to_tell": 9}, "mean_difference": -0.0175, "mean_absolute_difference_as_percent_of_the_mean_size": 4.5, "mean_absolute_difference_in_changes_between_members_as_percent_of_their_mean_size": 14.1}}}]}